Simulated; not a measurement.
{"formula": "Ti6NiIn2", "space_group": "P-62m", "property": "altermagnetism and spin splitting", "method": {"name": "r²SCAN", "program": "dft", "known_error": "Its classing of a given order agreed with a second analysis for all 137 antiferromagnets in our tests, so it is as sure as the calculated order and structure."}, "notes": ["The remaining notes are on the crystal's structure and ground state.", "r²SCAN can give a metal moments that are too large, or that the real one lacks, and can choose the wrong order."], "caution": "The crystal's structure or ground state is in some doubt; see the notes after the results.", "structure": {"cell": {"a": 7.612, "c": 3.182}, "sites": [["Ti", "3f", 0.3772, 0, 0], ["Ti", "3g", 0.7559, 0, 0.5], ["Ni", "1a", 0, 0, 0], ["In", "2d", "1/3", "2/3", 0.5]], "relaxed_in": "r²SCAN", "starting_structure": "a guess, made by putting other elements into a known structure and scaling its cell"}, "values": {"is_altermagnet": false, "largest_spin_moment_within_a_sphere_μB": 1.15}, "ground_state": {"method": "r²SCAN", "program": "dft", "energy_above_hull_meV_per_atom": 37, "magnetic_order": "antiferromagnetic"}, "notes_on_the_results": {"notes": ["In the calculated order, spins are opposed in all of the Ti1–Ti1 pairs at 3.18 Å and in 2/3 at 4.14 Å. An element's sites are numbered as they come in the structure. The real crystal's pattern can be another.", "It isn't an altermagnet, since a translation takes one spin's atoms to the other's, which makes the two spins' bands the same at every k-point. None of the orders that were searched is one.", "The remaining notes are on the crystal's structure and ground state.", "In its magnetic order, a distortion shifts atoms by up to 0.01 Å, which is averaged out in the structure that is given."]}}